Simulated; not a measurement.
{"series": "The cleavage of corundum-type Al2O3", "what_changes": "the plane", "about": "These values are gathered from the members' own records, and the series may have further members that aren't given here. A pair of members is compared in the methods that have both. The methods disagree on it if two put it in opposite orders, each by more than any stated margin, and it's otherwise too close to tell if one is within that margin. Signs are counted likewise. A percentage is null where the mean size is within the margin. Agreement between methods doesn't show that they're right.", "quantities": [{"quantity": "the lowest relaxed work of separation, in J/m²", "methods_and_checks": ["The work of separation is the energy to part the crystal at a cut, per unit area, and so is the sum of the two new faces' energies. The rigid one moves the two sides apart with no atom relaxed, and the traction is its slope with the opening. r²SCAN relaxed a member in VASP 6.6.1 (a patched build), and any other functional is a single point on its structures, strained to its own lattice but for HSE06 and r²SCAN+rVV10. On the cases calculated so far, the main method missed its check against published measurements, most of them taken from abstracts or at second hand: Griffith's toughness was off by 31% (0.18 MPa√m) at the median of 37 measured planes of brittle crystals, and too low in 25, and the order was right in 92% of the pairs whose measurements differ by over 30%. The plane of lowest toughness was one that is seen to cleave most readily in 36 of 47 crystals."], "members": [{"member": "(0 0 0 1)", "r2SCAN": 3.81, "PBEsol": 3.58, "r2SCAN+rVV10": 4.27, "HSE06": 3.46}, {"member": "(1 0 -1 1)", "r2SCAN": 4.62, "PBEsol": 4.5, "r2SCAN+rVV10": 5.19, "HSE06": 4.19}, {"member": "(0 1 -1 2)", "r2SCAN": 3.9, "PBEsol": 3.65, "r2SCAN+rVV10": 4.37, "HSE06": 3.59}, {"member": "(1 0 -1 4)", "note": "No wider cell was searched.", "r2SCAN": 4.76, "PBEsol": 4.49, "r2SCAN+rVV10": 5.25, "HSE06": 4.42}, {"member": "(1 1 -2 0)", "note": "No wider cell was searched.", "r2SCAN": 4.58, "PBEsol": 4.31, "r2SCAN+rVV10": 5.06, "HSE06": 4.24}, {"member": "(1 0 -1 0)", "note": "No wider cell was searched. The clean slab's relaxation reaches its held middle, whose bonds changed by up to 2.3% and whose forces reach 0.7 eV/Å. So a thicker slab may give a lower work.", "r2SCAN": 4.93, "PBEsol": 4.71, "r2SCAN+rVV10": 5.41, "HSE06": 4.57}, {"member": "(0 1 -1 1)", "note": "No wider cell was searched. The clean slab's relaxation reaches its held middle, whose bonds changed by up to 4.2% and whose forces reach 1.0 eV/Å. So a thicker slab may give a lower work.", "r2SCAN": 4.61, "PBEsol": 4.35, "r2SCAN+rVV10": 5.09, "HSE06": 4.27}], "agreement": {"margin": 0.03, "all methods": {"on_each_member's_sign": {"agree": 7, "disagree": 0}, "on_each_pair's_order": {"agree": 17, "disagree": 2, "too_close_to_tell": 2}}, "PBEsol against r2SCAN": {"on_each_member's_sign": {"agree": 7, "disagree": 0}, "on_each_pair's_order": {"agree": 18, "disagree": 0, "too_close_to_tell": 3}, "mean_difference": -0.231, "mean_absolute_difference_as_percent_of_the_mean_size": 5.2, "mean_absolute_difference_in_changes_between_members_as_percent_of_their_mean_size": 11.3}, "r2SCAN+rVV10 against r2SCAN": {"on_each_member's_sign": {"agree": 7, "disagree": 0}, "on_each_pair's_order": {"agree": 19, "disagree": 0, "too_close_to_tell": 2}, "mean_difference": 0.49, "mean_absolute_difference_as_percent_of_the_mean_size": 11.0, "mean_absolute_difference_in_changes_between_members_as_percent_of_their_mean_size": 7.2}, "HSE06 against r2SCAN": {"on_each_member's_sign": {"agree": 7, "disagree": 0}, "on_each_pair's_order": {"agree": 18, "disagree": 1, "too_close_to_tell": 2}, "mean_difference": -0.353, "mean_absolute_difference_as_percent_of_the_mean_size": 7.9, "mean_absolute_difference_in_changes_between_members_as_percent_of_their_mean_size": 8.0}}}, {"quantity": "the rigid work of separation, in J/m²", "methods_and_checks": ["The work of separation is the energy to part the crystal at a cut, per unit area, and so is the sum of the two new faces' energies. The rigid one moves the two sides apart with no atom relaxed, and the traction is its slope with the opening. r²SCAN relaxed a member in VASP 6.6.1 (a patched build), and any other functional is a single point on its structures, strained to its own lattice but for HSE06 and r²SCAN+rVV10. On the cases calculated so far, the main method missed its check against published measurements, most of them taken from abstracts or at second hand: Griffith's toughness was off by 31% (0.18 MPa√m) at the median of 37 measured planes of brittle crystals, and too low in 25, and the order was right in 92% of the pairs whose measurements differ by over 30%. The plane of lowest toughness was one that is seen to cleave most readily in 36 of 47 crystals."], "members": [{"member": "(0 0 0 1)", "r2SCAN": 8.01, "PBEsol": 7.54, "r2SCAN+rVV10": 8.44}, {"member": "(1 0 -1 1)", "r2SCAN": 7.5, "PBEsol": 7.1, "r2SCAN+rVV10": 7.96}, {"member": "(0 1 -1 2)", "r2SCAN": 5.02, "PBEsol": 4.67, "r2SCAN+rVV10": 5.47}, {"member": "(1 0 -1 4)", "note": "No wider cell was searched.", "r2SCAN": 6.86, "PBEsol": 6.37, "r2SCAN+rVV10": 7.27}, {"member": "(1 1 -2 0)", "note": "No wider cell was searched.", "r2SCAN": 6.07, "PBEsol": 5.71, "r2SCAN+rVV10": 6.54}, {"member": "(1 0 -1 0)", "note": "No wider cell was searched. The clean slab's relaxation reaches its held middle, whose bonds changed by up to 2.3% and whose forces reach 0.7 eV/Å. So a thicker slab may give a lower work.", "r2SCAN": 7.76, "PBEsol": 7.29, "r2SCAN+rVV10": 8.2}, {"member": "(0 1 -1 1)", "note": "No wider cell was searched. The clean slab's relaxation reaches its held middle, whose bonds changed by up to 4.2% and whose forces reach 1.0 eV/Å. So a thicker slab may give a lower work.", "r2SCAN": 6.66, "PBEsol": 6.23, "r2SCAN+rVV10": 7.12}], "agreement": {"margin": 0.03, "all methods": {"on_each_member's_sign": {"agree": 7, "disagree": 0}, "on_each_pair's_order": {"agree": 21, "disagree": 0}}, "PBEsol against r2SCAN": {"on_each_member's_sign": {"agree": 7, "disagree": 0}, "on_each_pair's_order": {"agree": 21, "disagree": 0}, "mean_difference": -0.424, "mean_absolute_difference_as_percent_of_the_mean_size": 6.2, "mean_absolute_difference_in_changes_between_members_as_percent_of_their_mean_size": 5.4}, "r2SCAN+rVV10 against r2SCAN": {"on_each_member's_sign": {"agree": 7, "disagree": 0}, "on_each_pair's_order": {"agree": 21, "disagree": 0}, "mean_difference": 0.446, "mean_absolute_difference_as_percent_of_the_mean_size": 6.5, "mean_absolute_difference_in_changes_between_members_as_percent_of_their_mean_size": 2.0}}}, {"quantity": "the peak of the rigid traction, in GPa", "methods_and_checks": ["The work of separation is the energy to part the crystal at a cut, per unit area, and so is the sum of the two new faces' energies. The rigid one moves the two sides apart with no atom relaxed, and the traction is its slope with the opening. r²SCAN relaxed a member in VASP 6.6.1 (a patched build), and any other functional is a single point on its structures, strained to its own lattice but for HSE06 and r²SCAN+rVV10. On the cases calculated so far, the main method missed its check against published measurements, most of them taken from abstracts or at second hand: Griffith's toughness was off by 31% (0.18 MPa√m) at the median of 37 measured planes of brittle crystals, and too low in 25, and the order was right in 92% of the pairs whose measurements differ by over 30%. The plane of lowest toughness was one that is seen to cleave most readily in 36 of 47 crystals."], "members": [{"member": "(0 0 0 1)", "r2SCAN": 55.1, "PBEsol": 51.2, "r2SCAN+rVV10": 56.2}, {"member": "(1 0 -1 1)", "r2SCAN": 53.9, "PBEsol": 50.6, "r2SCAN+rVV10": 55.0}, {"member": "(0 1 -1 2)", "r2SCAN": 43.1, "PBEsol": 40.2, "r2SCAN+rVV10": 44.4}, {"member": "(1 0 -1 4)", "note": "No wider cell was searched.", "r2SCAN": 46.4, "PBEsol": 43.7, "r2SCAN+rVV10": 47.6}, {"member": "(1 1 -2 0)", "note": "No wider cell was searched.", "r2SCAN": 49.7, "PBEsol": 46.7, "r2SCAN+rVV10": 50.9}, {"member": "(1 0 -1 0)", "note": "No wider cell was searched. The clean slab's relaxation reaches its held middle, whose bonds changed by up to 2.3% and whose forces reach 0.7 eV/Å. So a thicker slab may give a lower work.", "r2SCAN": 56.2, "PBEsol": 52.4, "r2SCAN+rVV10": 57.4}, {"member": "(0 1 -1 1)", "note": "No wider cell was searched. The clean slab's relaxation reaches its held middle, whose bonds changed by up to 4.2% and whose forces reach 1.0 eV/Å. So a thicker slab may give a lower work.", "r2SCAN": 49.4, "PBEsol": 46.1, "r2SCAN+rVV10": 50.6}], "agreement": {"margin": 0.3, "all methods": {"on_each_member's_sign": {"agree": 7, "disagree": 0}, "on_each_pair's_order": {"agree": 20, "disagree": 0, "too_close_to_tell": 1}}, "PBEsol against r2SCAN": {"on_each_member's_sign": {"agree": 7, "disagree": 0}, "on_each_pair's_order": {"agree": 20, "disagree": 0, "too_close_to_tell": 1}, "mean_difference": -3.27, "mean_absolute_difference_as_percent_of_the_mean_size": 6.5, "mean_absolute_difference_in_changes_between_members_as_percent_of_their_mean_size": 9.3}, "r2SCAN+rVV10 against r2SCAN": {"on_each_member's_sign": {"agree": 7, "disagree": 0}, "on_each_pair's_order": {"agree": 20, "disagree": 0, "too_close_to_tell": 1}, "mean_difference": 1.19, "mean_absolute_difference_as_percent_of_the_mean_size": 2.3, "mean_absolute_difference_in_changes_between_members_as_percent_of_their_mean_size": 1.3}}}, {"quantity": "Griffith's toughness at its least, in MPa√m", "methods_and_checks": ["The work of separation is the energy to part the crystal at a cut, per unit area, and so is the sum of the two new faces' energies. The rigid one moves the two sides apart with no atom relaxed, and the traction is its slope with the opening. r²SCAN relaxed a member in VASP 6.6.1 (a patched build), and any other functional is a single point on its structures, strained to its own lattice but for HSE06 and r²SCAN+rVV10. On the cases calculated so far, the main method missed its check against published measurements, most of them taken from abstracts or at second hand: Griffith's toughness was off by 31% (0.18 MPa√m) at the median of 37 measured planes of brittle crystals, and too low in 25, and the order was right in 92% of the pairs whose measurements differ by over 30%. The plane of lowest toughness was one that is seen to cleave most readily in 36 of 47 crystals."], "members": [{"member": "(0 0 0 1)", "r2SCAN": 1.3}, {"member": "(1 0 -1 1)", "r2SCAN": 1.43}, {"member": "(0 1 -1 2)", "r2SCAN": 1.29}, {"member": "(1 0 -1 4)", "note": "No wider cell was searched.", "r2SCAN": 1.41}, {"member": "(1 1 -2 0)", "note": "No wider cell was searched.", "r2SCAN": 1.4}, {"member": "(1 0 -1 0)", "note": "No wider cell was searched. The clean slab's relaxation reaches its held middle, whose bonds changed by up to 2.3% and whose forces reach 0.7 eV/Å. So a thicker slab may give a lower work.", "r2SCAN": 1.47}, {"member": "(0 1 -1 1)", "note": "No wider cell was searched. The clean slab's relaxation reaches its held middle, whose bonds changed by up to 4.2% and whose forces reach 1.0 eV/Å. So a thicker slab may give a lower work.", "r2SCAN": 1.41}]}]}